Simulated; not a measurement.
{"formula": "Y2NbRh3", "space_group": "R-3m", "property": "orbital make-up of the electronic states", "method": {"name": "r²SCAN, with Löwdin's projections of the states", "program": "our DFT code", "known_error": "In our tests on 61 crystals, our DFT code and VASP agreed within 0.05 eV on a centre and 1 point on a share nine times in ten, but another choice of orbitals often changes a share by 10 to 60% of itself, and typically moves a centre by 0.1 eV, or by 0.3 for an early metal's d and 0.7 for a metal's p."}, "notes": ["Our DFT code projects the states on free atoms' orbitals, made orthogonal by Löwdin's method, and our own script averages over energy, so counts and shares are approximate.", "A shell's centre is the mean energy of the middle 80% of its filled states, over all its element's atoms, and its marks are the means around their 10% and 90% points. Its count includes its share of the bonds, so a formally empty shell has one too.", "Energies are from the Fermi level, and states are counted down to −12 eV, or −17 for Y 4d and Nb 4d. A shell may have gaps between its marks, so its centre is a mean and needn't be a level. Weight in a distant band can pull a mark far out, and the centre too.", "Densities of states are of both spins, and are converged to about 5%, except beside narrow peaks and in dips. Those at the Fermi level are averaged over about 0.1 eV, so beside a steep edge they take in its tail.", "The rest of the states lies in shells that aren't named, such as most elements' outer s, or in no orbital, as between the atoms. Most metals' empty p shells aren't projected on, so their neighbours' counts and shares take in part of that weight.", "The d shell of Y is wide enough to take in part of the neighbours' states, so its weight in the filled states and at the Fermi level can be too high."], "values": {"filled_shells": {"Y 4d": {"electrons_per_atom": 2.0, "centre_eV": -2.37, "lower_mark_eV": -4.2, "upper_mark_eV": -0.6}, "Nb 4d": {"electrons_per_atom": 4.2, "centre_eV": -2.67, "lower_mark_eV": -4.6, "upper_mark_eV": -0.5}, "Rh 4d": {"electrons_per_atom": 8.3, "centre_eV": -2.86, "lower_mark_eV": -4.3, "upper_mark_eV": -1.3}}, "states_at_the_fermi_level_per_eV_per_atom": 0.47, "mean_states_per_eV_per_atom_in_ranges_from_the_fermi_level": {"−1.5 to 0 eV": 0.74, "−0.3 to 0 eV": 0.46, "0 to 0.3 eV": 0.49, "0 to 1.5 eV": 0.74}, "shares_at_the_fermi_level_percent": {"Rh 4d": 29, "Nb 4d": 28, "Y 4d": 27, "the rest": 15}, "states_at_the_fermi_level_per_eV_per_atom_of_its_element": {"Y 4d": 0.38, "Nb 4d": 0.8, "Rh 4d": 0.28}}, "structure": {"cell": {"a": 5.662, "c": 12.102}, "sites": [["Y", "6c", 0, 0, 0.3713], ["Nb", "3a", 0, 0, 0], ["Rh", "9d", 0.5, 0, 0.5]], "relaxed_in": "r²SCAN", "starting_structure": "a guess, made by putting other elements into another crystal's structure, and relaxing or resizing it with learned potentials"}, "ground_state": {"method": "r²SCAN", "program": "our DFT code", "energy_above_hull_meV_per_atom": 0, "magnetic_order": "none"}, "notes_on_the_results": {"notes": ["Within 1.5 eV of the Fermi level the density of states, per eV and atom and averaged over about 0.1 eV, is highest (1.32) at −1.15 eV. Within 1.5 eV of the Fermi level it is lowest (0.44) at −0.30 eV."]}, "run_times": {"this_property": ["Our DFT code, r²SCAN single point with density of states (6 atoms, 8×8×8 k-mesh, 15×15×15 k-mesh for the density of states): 14 s on 16 vCPUs (AMD EPYC)."]}}